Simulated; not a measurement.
{"property": "how strain changes a point defect's energies", "host": "α-Al2O3", "formula": "Al2O3", "defect": "N on a site of O paired with an interstitial H", "symbol": "N_O–H_i", "method": "Plane-wave PAW DFT, in a supercell of 190 sites with one k-point away from Γ, Gaussian smearing of 0.01 eV and no symmetry, at 0 K and without vibrations, dispersion or spin–orbit coupling. Each charge starts from its own lowest site, structure and spin, which a search of many sites, rebonded shapes and random moves had found in r²SCAN and HSE06, without strain and with an older build. HSE06 relaxed the atoms to 0.005 eV/Å without strain, and to 0.01 at each strain of the series. DD-r²SCAN, r²SCAN and HSEsol each moved the atoms again, without strain. Each method has its own lattice and elastic constants, and its cutoff's middle is 510 eV in HSE06, 570 eV in DD-r²SCAN, 570 eV in r²SCAN and 570 eV in HSEsol. DD-r²SCAN is a dielectric-dependent global hybrid on r²SCAN, whose 32.2% of exact exchange is the inverse of r²SCAN's optical permittivity. G₀W₀ gives only the slope of the host's gap, on r²SCAN's orbitals and lattice and among 4×4×4 k-points. Each relaxed cell was searched for lower electronic states, with an open shell's net spin held. A strained one starts from the unstrained structure and magnetic order, so another form may come lower under strain. Dipoles come from the stress less the perfect supercell's, averaged over the defect's own symmetry. Charged formation energies have Kumagai and Oba's correction, with r²SCAN's static permittivity and its slope in the strain. Their dipoles take the band edge's own slope, in place of the program's estimated offset.", "known_error": "Against measurements, and as a share of their mean size, HSE06 missed the volumes of 12 dopants in Si, Ge, GaAs and diamond by 20% on average, the pressure shifts of 16 levels in Si, Ge, GaAs and InP by 19%, and the traceless dipoles of 6 defects in Si and diamond by 26%, with every clear sign right. Most of those levels' shifts are largely the band's own. No other host was checked, and so no oxide or nitride.", "definitions": "Strain and stress are positive in tension. The conventional cell's a lies along x and its b in the plane of x and y, and tensors are listed as xx, yy, zz, yz, xz and xy. The elastic dipole is minus the formation energy's slope in the strain, with the atoms' chemical potentials fixed. The relaxation volume is that energy's slope in the pressure, where 1 Å³ is 6.24 meV/GPa. It's the crystal's change of volume at a fixed number of sites. An atom's listed neighbours are only its nearest, and may leave out bonds that are over about a tenth longer. A charged defect's values depend on where its electrons go, and have the Fermi level tied to the valence band's top unless they name the conduction band. Where a strain splits either edge, dipoles and slopes take its mean, while the series takes the highest valence state and the lowest conduction one. Under biaxial strain the crystal is a film on the named plane with a free face, and under uniaxial stress a bar along the named direction with free sides, both by linear elasticity. Slopes are for the printed orientation under each equivalent plane or direction. The series takes at each sign the one that lowers the energy most, as if the defect could turn. Each charge is oriented and turned by itself, so the difference of two charges' printed slopes needn't be a level's. The values hold only for the printed form and its copies under the host's symmetry. Any form on an unlike site or along an unlike bond wasn't strained, though it can lie close in energy and have slopes of the other sign.", "notes": ["At the charge -2: In the search this pair lay above its separated parts at every Fermi level, so it isn't bound, and would last only while they can't move.", "By the search it can also take the charge +2 and +4, at which it wasn't strained.", "All the methods share a supercell and k-point that needn't have the host's symmetry. Where an unpaired electron has nearly equal orbitals to choose from, that can pick one or turn the dipole.", "DD-r²SCAN has no value for the charge +1, since an atom moved 0.42 Å from HSE06's structure."], "host_crystal": {"space_group": "R-3c", "a_b_c_Å": {"HSE06": [4.753, 4.753, 12.98], "DD-r²SCAN": [4.719, 4.719, 12.89], "r²SCAN": [4.759, 4.759, 12.996], "HSEsol": [4.73, 4.73, 12.906]}, "volume_per_atom_Å3": {"HSE06": 8.46, "DD-r²SCAN": 8.29, "r²SCAN": 8.5, "HSEsol": 8.34}, "bulk_modulus_GPa": {"HSE06": 258, "DD-r²SCAN": 277, "r²SCAN": 255, "HSEsol": 266}, "elastic_constants_in_HSE06_GPa": {"C11": 500, "C12": 166, "C13": 121, "C14": 21, "C24": -21, "C33": 503, "C44": 150, "C56": 21, "C66": 167}, "band_gap_eV": {"HSE06": 8.17, "DD-r²SCAN": 10.51, "r²SCAN": 7.15, "HSEsol": 8.29}, "gap_under_pressure_meV_per_GPa": {"HSE06": 51.3, "DD-r²SCAN": 50.2, "r²SCAN": 49.6, "HSEsol": 49.6, "G₀W₀": 56.8}, "dipole_to_add_per_unit_charge_for_the_conduction_band_in_HSE06_eV": [17.6, 17.6, 5.3, 0.0, 0.0, 0.0]}, "states": [{"charge": 1, "net_spin_μB": 1, "structure_in_HSE06": {"point_group_within_0.04_Å": "1", "in_words": "One N has 1 H at 1.03 Å, 2 Al at 1.93 to 1.96 Å and 2 Al at 2.18 to 2.21 Å, and lies 0.19 Å from a site of O, which in the perfect crystal has 4 neighbours at a mean 1.91 Å. One H lies between the sites, with 1 N at 1.03 Å. The largest moments, in μB, are 0.59 on N.", "nearest_atoms_Å": ["N -0.24 -0.24 0.38", "H 0.24 0.24 -0.38", "Al 0.56 1.17 1.43", "Al -2.00 -0.34 -0.49", "Al 0.49 -1.80 -0.99", "Al 0.52 -1.69 1.82"]}, "Bader_charges_and_volumes_in_HSE06": "N -1.49 e and 11.8 Å³; H +0.43 e and 1.7 Å³; the perfect host's Al +2.59 e and 3.1 Å³; the perfect host's O -1.72 e and 12.0 Å³", "elastic_dipole_eV": {"HSE06": [2.3, 2.8, 16.4, 3.1, 2.5, 1.8], "r²SCAN": [2.3, 2.5, 16.3, 3.0, 2.4, 1.9], "HSEsol": [2.2, 2.7, 16.7, 3.1, 2.5, 2.0]}, "relaxation_volume_Å3": {"HSE06": 4.7, "r²SCAN": 4.6, "HSEsol": 4.5}, "relaxation_volume_with_the_Fermi_level_at_the_conduction_band_Å3": {"HSE06": 12.9, "r²SCAN": 12.6, "HSEsol": 12.5}, "slopes_of_the_formation_energy": {"meV_per_%_of_biaxial_strain": {"(0 0 1)": {"HSE06": 28, "r²SCAN": 28, "HSEsol": 34}}, "meV_per_%_of_strain_under_uniaxial_stress": {"[1 0 0]": {"HSE06": 19, "r²SCAN": 17, "HSEsol": 21}, "[0 1 0]": {"HSE06": 21, "r²SCAN": 23, "HSEsol": 26}, "[1 1 0]": {"HSE06": -11, "r²SCAN": -10, "HSEsol": -11}}}}, {"charge": 0, "net_spin_μB": 0, "structure_in_HSE06": {"point_group_within_0.1_Å": "1", "in_words": "One N has 1 H at 1.02 Å and 4 Al at 1.88 to 2.03 Å, and lies on a site of O, which in the perfect crystal has 4 neighbours at a mean 1.91 Å. One H lies between the sites, with 1 N at 1.02 Å.", "nearest_atoms_Å": ["N 0.26 -0.25 0.36", "H -0.26 0.25 -0.36", "Al 1.96 -0.19 -0.45", "Al -0.45 1.22 1.34", "Al -0.43 -1.64 -0.94", "Al -0.48 -1.54 1.70"]}, "Bader_charges_and_volumes_in_HSE06": "N -2.04 e and 12.3 Å³; H +0.37 e and 1.9 Å³", "elastic_dipole_eV": {"HSE06": [4.7, 5.2, 6.8, 2.5, -1.3, 0.5], "DD-r²SCAN": [5.1, 5.5, 7.3, 2.6, -1.5, 0.5], "r²SCAN": [4.8, 5.2, 6.8, 2.5, -1.4, 0.5], "HSEsol": [4.8, 5.3, 6.9, 2.5, -1.4, 0.5]}, "relaxation_volume_Å3": {"HSE06": 3.5, "DD-r²SCAN": 3.5, "r²SCAN": 3.5, "HSEsol": 3.4}, "slopes_of_the_formation_energy": {"meV_per_%_of_biaxial_strain": {"(0 0 1)": {"HSE06": -67, "DD-r²SCAN": -71, "r²SCAN": -68, "HSEsol": -66}}, "meV_per_%_of_strain_under_uniaxial_stress": {"[1 0 0]": {"HSE06": -16, "DD-r²SCAN": -18, "r²SCAN": -17, "HSEsol": -16}, "[0 1 0]": {"HSE06": -20, "DD-r²SCAN": -21, "r²SCAN": -20, "HSEsol": -19}, "[1 1 0]": {"HSE06": -35, "DD-r²SCAN": -37, "r²SCAN": -35, "HSEsol": -34}}}}, {"charge": -2, "net_spin_μB": 0, "structure_in_HSE06": {"point_group_within_0.1_Å": "1", "in_words": "One N has 4 Al at 1.81 to 1.96 Å, and lies on a site of O, which in the perfect crystal has 4 neighbours at a mean 1.91 Å. One H lies between the sites, with 2 Al at 1.64 to 1.69 Å. The host's other largest moves are Al by 0.31 Å.", "nearest_atoms_Å": ["N -0.35 0.59 -1.57", "H 0.35 -0.59 1.57", "Al 0.36 -0.61 3.21", "Al 0.32 -0.53 -0.12", "Al 0.37 2.09 -0.86", "Al -1.96 0.73 -2.42", "Al 0.35 -0.60 -2.84"]}, "Bader_charges_and_volumes_in_HSE06": "N -2.42 e and 14.1 Å³; H -0.78 e and 5.3 Å³", "elastic_dipole_eV": {"HSE06": [27.0, 26.1, -6.2, 2.0, -0.6, 1.9], "DD-r²SCAN": [28.3, 27.4, -6.3, 2.2, -0.6, 1.9], "r²SCAN": [27.0, 26.1, -6.5, 2.1, -0.6, 1.9], "HSEsol": [26.9, 26.1, -6.6, 2.0, -0.5, 1.8]}, "relaxation_volume_Å3": {"HSE06": 9.3, "DD-r²SCAN": 9.1, "r²SCAN": 9.3, "HSEsol": 8.8}, "relaxation_volume_with_the_Fermi_level_at_the_conduction_band_Å3": {"HSE06": -7.2, "DD-r²SCAN": -7.0, "r²SCAN": -6.6, "HSEsol": -7.0}, "slopes_of_the_formation_energy": {"meV_per_%_of_biaxial_strain": {"(0 0 1)": {"HSE06": -561, "DD-r²SCAN": -587, "r²SCAN": -562, "HSEsol": -564}}, "meV_per_%_of_strain_under_uniaxial_stress": {"[1 0 0]": {"HSE06": -199, "DD-r²SCAN": -209, "r²SCAN": -200, "HSEsol": -201}, "[0 1 0]": {"HSE06": -174, "DD-r²SCAN": -184, "r²SCAN": -175, "HSEsol": -177}, "[1 1 0]": {"HSE06": -218, "DD-r²SCAN": -229, "r²SCAN": -219, "HSEsol": -218}}}}], "levels": [{"transition": "(+1/0)", "above_the_valence_band_eV": {"HSE06": 0.98, "r²SCAN": 0.36, "HSEsol": 0.94}, "growth_of_its_distance_from_the_valence_band_meV_per_GPa": {"HSE06": -7, "r²SCAN": -7, "HSEsol": -7}, "growth_of_its_distance_from_the_conduction_band_meV_per_GPa": {"HSE06": 59, "r²SCAN": 56, "HSEsol": 57}}, {"transition": "(0/-2)", "above_the_valence_band_eV": {"HSE06": 6.88, "DD-r²SCAN": 8.11, "r²SCAN": 6.04, "HSEsol": 6.95}, "growth_of_its_distance_from_the_valence_band_meV_per_GPa": {"HSE06": 18, "DD-r²SCAN": 18, "r²SCAN": 18, "HSEsol": 17}, "growth_of_its_distance_from_the_conduction_band_meV_per_GPa": {"HSE06": 33, "DD-r²SCAN": 33, "r²SCAN": 32, "HSEsol": 33}}], "agreement_of_the_methods": "Each of the defect's volumes and slopes has 3 to 4 methods. Of the 21 that aren't close to zero, they agree on every sign, and their range is a median 5% of the largest size. They agree on the order of the charges' volumes.", "series_in_HSE06": {"hydrostatic_pressure": {"volume_change_%": [-1.5, 0.0, 1.5], "pressure_GPa": [3.99, 0.0, -3.74], "band_gap_eV": [8.369, 8.17, 7.973], "charge_+1": {"change_in_formation_energy_meV": [113, 0, -112], "the_same_at_the_conduction_band_meV": [312, 0, -309], "mean_distance_from_N_to_its_1_nearest_H_Å": [1.026, 1.026, 1.026], "mean_distance_from_H_to_its_1_nearest_N_Å": [1.026, 1.026, 1.026]}, "charge_0": {"change_in_formation_energy_meV": [85, 0, -84], "mean_distance_from_N_to_its_1_nearest_H_Å": [1.018, 1.019, 1.02], "mean_distance_from_H_to_its_1_nearest_N_Å": [1.018, 1.019, 1.02]}, "charge_-2": {"change_in_formation_energy_meV": [224, 0, -224], "mean_distance_from_N_to_its_4_nearest_Al_Å": [1.86, 1.868, 1.876], "mean_distance_from_H_to_its_2_nearest_Al_Å": [1.662, 1.664, 1.665]}, "(+1/0)_above_the_valence_band_eV": [0.953, 0.981, 1.009], "(0/-2)_above_the_valence_band_eV": [6.951, 6.812]}, "biaxial_strain_on_(0 0 1)": {"strain_%": [-2.0, -1.0, 0.0, 1.0, 2.0], "stress_GPa": [-13.01, -6.29, 0.0, 5.88, 11.37], "volume_change_per_unit_strain": 1.52, "band_gap_eV": [8.594, 8.408, 8.17, 7.843, 7.519], "rise_of_the_valence_top_beyond_its_mean_slope_meV": [222, 88, 0, -2, -6], "charge_+1": {"change_in_formation_energy_meV": [154, 57, 0, 23, 29], "the_same_at_the_conduction_band_meV": [578, 295, 0, -304, -622], "mean_distance_from_N_to_its_1_nearest_H_Å": [1.026, 1.026, 1.026, 1.026, 1.027], "mean_distance_from_H_to_its_1_nearest_N_Å": [1.026, 1.026, 1.026, 1.026, 1.027]}, "charge_0": {"change_in_formation_energy_meV": [136, 67, 0, -67, -132], "mean_distance_from_N_to_its_1_nearest_H_Å": [1.017, 1.018, 1.019, 1.019, 1.02], "mean_distance_from_H_to_its_1_nearest_N_Å": [1.017, 1.018, 1.019, 1.019, 1.02]}, "charge_-2": {"change_in_formation_energy_meV": [682, 385, 0, -552, -1092], "mean_distance_from_N_to_its_4_nearest_Al_Å": [1.852, 1.86, 1.868, 1.876, 1.884], "mean_distance_from_H_to_its_2_nearest_Al_Å": [1.688, 1.675, 1.664, 1.654, 1.647]}, "(+1/0)_above_the_valence_band_eV": [0.963, 0.992, 0.981, 0.892, 0.82]}, "uniaxial_stress_along_[1 0 0]_unless_another_is_named": {"strain_%": [-1.0, 0.0, 1.0], "stress_GPa": [-4.3, 0.0, 4.23], "volume_change_per_unit_strain": 0.53, "band_gap_eV": [8.242, 8.17, 8.053], "rise_of_the_valence_top_beyond_its_mean_slope_meV": [40, 0, 0], "charge_+1": {"direction": ["[0 1 0]", null, "[1 1 0]"], "change_in_formation_energy_meV": [17, 0, -12], "the_same_at_the_conduction_band_meV": [89, 0, -129], "mean_distance_from_N_to_its_1_nearest_H_Å": [1.027, 1.026, 1.026], "mean_distance_from_H_to_its_1_nearest_N_Å": [1.027, 1.026, 1.026]}, "charge_0": {"direction": ["[1 0 0]", null, "[1 1 0]"], "change_in_formation_energy_meV": [17, 0, -35], "mean_distance_from_N_to_its_1_nearest_H_Å": [1.018, 1.019, 1.019], "mean_distance_from_H_to_its_1_nearest_N_Å": [1.018, 1.019, 1.019]}, "charge_-2": {"direction": ["[0 1 0]", null, "[1 1 0]"], "change_in_formation_energy_meV": [90, 0, -218], "mean_distance_from_N_to_its_4_nearest_Al_Å": [1.865, 1.868, 1.871], "mean_distance_from_H_to_its_2_nearest_Al_Å": [1.666, 1.664, 1.659]}, "(+1/0)_above_the_valence_band_eV": [0.981, 0.981, 0.958]}}, "run_times": ["HSE06 relaxation and search for lower states of the perfect supercell, in the DFT code (190 atoms): 35 s on one H200.", "HSE06 relaxation and search for lower states, in the DFT code, 3 runs (191 atoms): 30 to 32 s each on one H200.", "HSE06 relaxations and searches for lower states under strain of the perfect supercell, in the DFT code (190 atoms): 43 s on one H100.", "HSE06 relaxations and searches for lower states under strain of the perfect supercell, in the DFT code, 4 runs (190 atoms): 38 to 74 s each on one H200.", "HSE06 relaxations and searches for lower states under strain, in the DFT code, 3 runs (191 atoms): 146 to 201 s each on one H200.", "DD-r²SCAN relaxation and search for lower states of the perfect supercell, in the DFT code (190 atoms): 36 s on one H200.", "DD-r²SCAN relaxation and search for lower states, in the DFT code, 3 runs (191 atoms): 33 to 44 s each on one H200.", "r²SCAN relaxation and search for lower states of the perfect supercell, in the DFT code (190 atoms): 118 s on 8 vCPUs (AMD EPYC).", "r²SCAN relaxation and search for lower states, in the DFT code, 3 runs (191 atoms): 146 to 239 s each on 8 vCPUs (AMD EPYC).", "HSEsol relaxation and search for lower states of the perfect supercell, in the DFT code (190 atoms): 35 s on one H200.", "HSEsol relaxation and search for lower states, in the DFT code, 3 runs (191 atoms): 39 to 50 s each on one H200."]}